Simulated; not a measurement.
{"formula": "YP2O7", "space_group": "Pa-3", "property": "Bader charges", "method": {"name": "r²SCAN, with Bader's analysis of the density", "program": "our DFT code", "known_error": "In our tests on over 100 crystals, our DFT code's and VASP's mean charges of an element differed by 0.01 e in the median, and by about 0.3 e at most, in perchlorates, where our DFT code's match a calculation with all the electrons."}, "notes": ["Sites are numbered by element in the order of the structure's list, and are given only where an element's atoms differ by 0.05 e or more.", "A Bader charge is not an oxidation state: in a salt it's usually smaller, and in an alloy it also counts how the atoms share the space.", "Our own script averages the atoms' charges, and gives any maximum of the density on a bond between two like atoms of a non-metal or metalloid to those atoms.", "Electrons between the atoms, as in an electride, count as an atom's unless the density has a maximum there.", "The remaining notes are on the crystal's structure and ground state.", "r²SCAN can give a metal moments that are too large, or that the real one lacks, and can choose the wrong order."], "caution": "The crystal's structure or ground state is in some doubt; see the notes after the results.", "structure": {"cell": {"a": 8.832}, "sites": [["Y", "4a", 0, 0, 0], ["P", "8c", 0.3971, 0.3971, 0.3971], ["O", "4b", 0.5, 0.5, 0.5], ["O", "24d", 0.0579, 0.7348, 0.4269]], "relaxed_in": "r²SCAN", "starting_structure": "a guess, made by putting other elements into another crystal's structure, and relaxing or resizing it with learned potentials"}, "values": {"mean_charges_e": {"Y": 2.4, "P": 3.93, "O": -1.47}, "charges_of_unlike_sites_e": {"O1": -1.63, "O2": -1.44}, "mean_basin_volumes_Å3": {"Y": 12.6, "P": 2.8, "O": 18.7}}, "ground_state": {"method": "r²SCAN", "program": "our DFT code", "energy_above_hull_meV_per_atom": 157, "magnetic_order": "ferromagnetic", "kind_of_order_is_decided_in_this_method": false}, "notes_on_the_results": {"notes": ["The basins leave out 13% of the cell, where the density is under 0.001 electrons per bohr³.", "The remaining notes are on the crystal's structure and ground state.", "The magnetic order is undecided, since a rougher run with opposed spins, which are slight within the atomic spheres, ended near or below parallel spins and wasn't followed up.", "The ground state's Fermi level lies about 0.1 eV below a gap of about 6.2 eV, with 4 holes between them for every 40 atoms. The crystal's carriers and moments are those of holes in its anions' p bands. A functional without exact exchange spreads such holes too far, and so can a hybrid on the same symmetric structure. A real crystal would probably trap them, on single anions or in bonds between two, and not be a magnetic metal."]}, "run_times": {"this_property": ["Our DFT code, r²SCAN single point with Bader charges (40 atoms, 128 k-points, spin-polarised): 38 s on 16 vCPUs (AMD EPYC)."]}}